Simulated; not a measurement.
{"film": "amorphous In–Ga–Zn oxide (In:Ga:Zn = 3:2:1)", "defect": "one H in an oxygen vacancy", "series": "Single H atoms in oxygen vacancies in amorphous In–Ga–Zn oxide (In:Ga:Zn = 3:2:1), from site to site", "method": "Plane-wave PAW DFT in our DFT code, at the one k-point (¼, ¼, ¼) and at the film's own fixed lattice. r²SCAN found the structures, with the middle of a smooth cutoff at 330 eV in the searches and then at 540 eV. HSE06, DD-PBE0 and HISS are single points at those structures, at 510 eV. DD-PBE0 has 1/ε∞ = 0.267 of exact exchange, by the film's calculated ε∞, and HISS is a double range-separated hybrid. An even number of electrons was relaxed without spin, and then tested for a lower magnetic state in r²SCAN, but in the hybrids only at saddles with a narrow gap. \"HSE06, relaxed\" is no single point, but has each structure converged again in HSE06. At each charge DFT relaxed starting structures about the site, and for a full shell that stayed there a learned potential proposed more. The lowest form at the site was taken, which needn't be the lowest in the cell. Where hops were searched, it then settled, step by step, into any lower minimum that it reaches with its electrons kept, either over less than 0.2 eV or, if that minimum is no hop away, by a way no higher than its lowest hop. Values are for the settled form unless they say otherwise. Only forms with the H on metal were searched, and a hydroxyl beside trapped electrons may lie lower. Further electrons count as the defect's if a metal within 4.2 Å of the H has a good share of them, so their trap may be a new bond beside it. Some starts at −1 moved metals or an O by 1 to 3 Å to make room for one, and how fast such a form arises is unknown. The learned potential followed up only the first round of those starts, and only where that gave a new or lower form. A hop moves an O or H by over 1.5 Å to another site, or changes what an H is bonded to. It keeps any trapped electrons at every minimum and saddle on its way, and in r²SCAN has a barrier back of at least 0.15 eV. Its barrier is r²SCAN's highest saddle over the start, with no zero-point energy or correction for images. Where it has several, those within 0.1 eV of that one were tested too, and some lower ones, as where its prefactor is large. Its rate adds the waiting time over any of them that lengthens the wait by a quarter or more in some method. An untested one may still be the slowest. A rate is along that one way, and counts no time in any minimum but the start. A hop's end may fall further. A single hop may be undone, so these aren't the activation energies of diffusion. Climbing-image nudged elastic bands (NEBs) ran towards the likeliest neighbouring minima. A saddle was sought at each hump, and any that converged was relaxed down both sides, until saddles, or NEBs with no hump, joined the two ends, or a few rounds had run. The lowest hops found are given, with each sort of end in turn. Rates are from harmonic transition-state theory with quantum modes and no thermal expansion, times Skodje and Truhlar's tunnelling factor for a parabolic barrier. A prefactor is one saddle's rate divided by exp(−barrier/kT), so it includes the zero-point energy, which the barrier leaves out. Every method's rate has r²SCAN's prefactor, in which any other mode within 15 cm⁻¹ of zero counts as 15. The modes are the whole cell's, at the lower cutoff. Structures and charges are r²SCAN's. In, Ga and Zn count as bonded to O within 2.65, 2.35 and 2.5 Å, and to H within 2.45, 2.2 and 2.25. A bond to O is broken or made if it passes that by 0.15 Å on both sides. Coordinates are in Å from the O, the vacant site, the H or the middle of two H.", "film's_making": "The film is modelled by 8 cubic, periodic and stoichiometric cells of 174 atoms, with no surface and no hydrogen of their own. A learned potential cooled each from a melt, at 10 K/ps from 1,900 to 700 K, at no pressure. r²SCAN relaxed the cells to zero pressure, though a cube keeps a shear stress of about 1 GPa, and aged them: it put a vacancy (neutral, and +2) or a proton at each O, or a hydride beside each metal atom, relaxed, undid that and relaxed again, and kept any form that was over 0.04 eV lower with no O–O or metal–metal bond. A wider search can still find lower ones. A sputtered or ALD film isn't made so, and its structure may differ.", "known_errors": "At 34 sites r²SCAN's search was repeated with twice the effort and another seed. Of their 50 lowest barriers, 37 stayed within 0.05 eV. The rest moved by a median of 24%, and three several-fold, mostly as the defect began in another form. At the full cutoff and with opposite finite differences, 12 hops' r²SCAN prefactors moved by 0.08 of a decade (root mean square; 20%), but the harmonic approximation itself wasn't tested. Converged again in cells eight times as large, in r²SCAN at the lower cutoff, 61 barriers moved by 0.10 eV (root mean square; 12% of their mean), and most where the defect rearranges the film widely. Nine more had saddles whose filled level lay over r²SCAN's conduction edge or within 0.3 eV of it, and at least four of those ionised. Even with their electrons kept at the defect, the nine fell by 25% on average (17% in HSE06 at those structures), and two by over 75%. At the same structures, 31 r²SCAN barriers differed in VASP by 0.05 eV (root mean square; 6%). Against the RPA at the same structures, 36 barriers of defects with H were on average 12% lower in r²SCAN, and 7 to 8% in HSE06 and DD-PBE0, while HISS's scattered by 12%. For 24 of bare vacancies, the root mean square difference was 5% in HSE06 and DD-PBE0, 10% in r²SCAN and 14% in HISS.", "lab_check": "We found no measured barrier or rate that is known to be this defect's, so these values are unchecked. Models of films' anneals and transistors' drift that were built on like calculations have missed their tests against measurements.", "cell": {"atoms": "In36 Ga24 Zn12 O102", "side_Å": 13.08, "film's_density_g/cm³": 6.15}, "site": "cell 8, site 107 (InGaZn2), an O that was chosen at random, apart from its cell's others", "charges": [{"charge": "+1", "start": {"vacant_O_site_in_the_perfect_film": {"its_metals_(and_how_many_O_each_has)": "Ga at 1.87 Å (5 O), Zn at 2.04 Å (4 O), Zn at 2.09 Å (5 O), In at 2.10 Å (5 O)", "Bader_charge_e": -1.3, "electron's_potential_energy_over_the_mean_at_O_eV": -0.27}, "hydrogen_is": "H on metal", "hydrogen": [{"nearest_O_Å": 2.712, "its_metals": "Zn at 1.85 Å (3 O), In at 1.90 Å (4 O)", "Bader_charge_e": -0.47}]}, "search": "70 relaxations at neighbouring places, 35 NEBs and 46 saddles", "hops": [{"hop": "from H on metal to a hydroxyl", "saddles_on_the_way": 2, "H_moves_Å": [3.25], "film's_change": {"furthest_move": "In by 0.53 Å", "move_over_0.5_Å": "1 In", "bonds_made": "1 In–O"}, "saddle": {"its_unstable_mode_moves_most": "H", "hydrogen": [{"nearest_O_Å": 1.517, "its_metals": "In at 1.97 Å (4 O)", "Bader_charge_e": -0.03}], "atoms_within_3.5_Å_of_the_moving_H_xyz": "H 0.00 0.00 0.00; O 0.71 0.81 -1.07; In -1.96 -0.18 0.08; Zn -0.05 -0.66 2.20; O -1.26 -1.06 -1.81; O -1.46 0.98 1.95; Zn 2.18 1.48 0.05; Zn -0.88 2.55 0.70; O -2.05 1.79 -0.79; O 1.56 -1.77 1.75; In 1.33 -0.64 -2.54; O 1.22 -2.41 -1.33; O 1.03 2.67 1.25; In -0.53 2.29 -2.27; Ga -0.74 -2.84 -1.45; Ga 2.20 -2.67 0.27", "imaginary_wavenumber_cm⁻¹": 1272}, "end": {"hydrogen_is": "a hydroxyl", "hydrogen": [{"nearest_O_Å": 0.977, "next_O_Å": 1.92, "between_those_O_Å": 2.73, "nearest_O's_metals": "Zn at 2.03 Å (4 O), In at 2.30 Å (6 O), In at 2.31 Å (5 O)", "Bader_charge_e": 0.58}], "trapped_electrons": {"of_the_highest_filled_level": "In with 4 O has 23% (and gains 0.73 e), Zn with 4 O has 8% (and gains 0.16 e)", "closest_of_those_metals": "In–Zn at 2.93 Å, against 3.25 in the perfect film"}}, "end_over_the_start_eV": {"r²SCAN": 0.19, "HSE06": 0.24, "DD-PBE0": 0.3, "HISS": 0.58}, "barrier_eV": {"r²SCAN": 1.42, "HSE06": 1.54, "DD-PBE0": 1.58, "HISS": 1.85, "HSE06, relaxed": 1.54}, "barrier's_range_across_methods": {"eV": 0.43, "percent_of_their_mean": 27}, "zero-point_change_eV": -0.07, "rates": {"100 °C": {"prefactor_THz": 230.0, "log10_of_the_rate_per_second": {"r²SCAN": -4.9, "HSE06": -6.5, "DD-PBE0": -7.0, "HISS": -10.6, "HSE06, relaxed": -6.5}, "range_in_decades": 5.8, "H's_rate_over_D's": 3.5}, "250 °C": {"prefactor_THz": 77.0, "log10_of_the_rate_per_second": {"r²SCAN": 0.2, "HSE06": -1.0, "DD-PBE0": -1.4, "HISS": -3.9, "HSE06, relaxed": -1.0}, "range_in_decades": 4.1, "H's_rate_over_D's": 2.0}, "400 °C": {"prefactor_THz": 53.0, "log10_of_the_rate_per_second": {"r²SCAN": 3.1, "HSE06": 2.2, "DD-PBE0": 1.9, "HISS": -0.1, "HSE06, relaxed": 2.2}, "range_in_decades": 3.2, "H's_rate_over_D's": 1.7}}, "notes": ["At the end, in r²SCAN, the highest filled level lies over the conduction edge or within 0.3 eV of it, so in a larger cell the band may take its electrons.", "At the end, relaxing in HSE06 led to another structure, with a move of 0.6 Å, so that has no value."]}, {"hop": "from H on metal to a hydroxyl", "saddles_on_the_way": 1, "H_moves_Å": [2.0], "film's_change": {"furthest_move": "O by 0.59 Å", "move_over_0.5_Å": "1 O", "bonds_broken": "1 In–O and 1 Zn–O", "bonds_made": "1 In–O and 1 Zn–O"}, "saddle": {"its_unstable_mode_moves_most": "H", "hydrogen": [{"nearest_O_Å": 1.385, "next_O_Å": 2.83, "between_those_O_Å": 3.22, "nearest_O's_metals": "Ga at 1.94 Å (5 O), Ga at 2.00 Å (4 O), In at 2.29 Å (5 O)", "its_metals": "Zn at 1.83 Å (3 O)", "Bader_charge_e": 0.02}], "atoms_within_3.5_Å_of_the_moving_H_xyz": "H 0.00 0.00 0.00; O 0.42 -1.10 -0.72; Zn -1.19 0.38 1.34; Ga 0.44 0.11 -2.24; In -1.72 -1.91 -0.93; O -2.25 -1.34 1.06; O -1.58 -0.31 -2.36; In -0.97 2.62 -0.71; O 0.12 0.96 2.76; Zn 1.19 2.15 1.62; O 2.74 1.14 0.97; Ga 1.66 -2.64 -0.45; O -0.05 1.92 -2.51; O 2.39 0.53 -2.09; Ga 3.38 0.22 -0.50", "imaginary_wavenumber_cm⁻¹": 1322}, "end": {"hydrogen_is": "a hydroxyl", "hydrogen": [{"nearest_O_Å": 0.974, "next_O_Å": 2.71, "between_those_O_Å": 3.48, "nearest_O's_metals": "Ga at 2.03 Å (4 O), Ga at 2.08 Å (5 O), In at 2.42 Å (5 O)", "Bader_charge_e": 0.58}], "trapped_electrons": {"of_the_highest_filled_level": "In with 4 O has 24% (and gains 0.74 e), Zn with 4 O has 9% (and gains 0.18 e)", "closest_of_those_metals": "In–Zn at 2.90 Å, against 3.25 in the perfect film"}}, "end_over_the_start_eV": {"r²SCAN": 0.63, "HSE06": 0.68, "DD-PBE0": 0.73, "HISS": 0.98, "HSE06, relaxed": 0.67}, "barrier_eV": {"r²SCAN": 1.48, "HSE06": 1.6, "DD-PBE0": 1.64, "HISS": 1.91, "HSE06, relaxed": 1.59}, "barrier's_range_across_methods": {"eV": 0.42, "percent_of_their_mean": 26}, "zero-point_change_eV": -0.08, "rates": {"100 °C": {"prefactor_THz": 1800.0, "log10_of_the_rate_per_second": {"r²SCAN": -4.8, "HSE06": -6.3, "DD-PBE0": -6.9, "HISS": -10.5, "HSE06, relaxed": -6.2}, "range_in_decades": 5.7, "H's_rate_over_D's": 4.1}, "250 °C": {"prefactor_THz": 530.0, "log10_of_the_rate_per_second": {"r²SCAN": 0.4, "HSE06": -0.7, "DD-PBE0": -1.1, "HISS": -3.7, "HSE06, relaxed": -0.6}, "range_in_decades": 4.1, "H's_rate_over_D's": 2.2}, "400 °C": {"prefactor_THz": 350.0, "log10_of_the_rate_per_second": {"r²SCAN": 3.4, "HSE06": 2.6, "DD-PBE0": 2.2, "HISS": 0.3, "HSE06, relaxed": 2.7}, "range_in_decades": 3.2, "H's_rate_over_D's": 1.8}}}, {"hop": "H moves among the metals", "saddles_on_the_way": 1, "H_moves_Å": [4.14], "film's_change": {"furthest_move": "O by 0.93 Å", "move_over_0.5_Å": "4 O and 1 Zn", "bonds_broken": "2 In–O, 1 Ga–O and 1 Zn–O", "bonds_made": "3 In–O and 1 Zn–O"}, "saddle": {"its_unstable_mode_moves_most": "H", "hydrogen": [{"nearest_O_Å": 2.282, "its_metals": "Zn at 1.62 Å (4 O)", "Bader_charge_e": -0.39}], "atoms_within_3.5_Å_of_the_moving_H_xyz": "H 0.00 0.00 0.00; Zn -1.21 0.77 0.75; O 0.05 -0.10 -2.28; Ga 1.25 -1.37 -1.57; O -2.73 -0.35 0.00; O -1.16 -0.62 2.43; O -0.17 2.17 1.74; O 1.73 -0.77 2.08; In -2.03 -0.69 -2.01; O 2.77 -0.32 -1.08; Zn 1.20 0.92 2.67; O 1.58 -2.85 -0.35; O 2.37 2.40 -0.16; Zn 0.37 -1.79 2.92; O -1.05 -2.57 -2.10; Zn 0.82 3.34 0.57", "imaginary_wavenumber_cm⁻¹": 123}, "end": {"hydrogen_is": "H on metal", "hydrogen": [{"nearest_O_Å": 2.614, "its_metals": "Ga at 1.56 Å (3 O)", "Bader_charge_e": -0.4}]}, "end_over_the_start_eV": {"r²SCAN": 1.0, "HSE06": 0.96, "DD-PBE0": 0.95, "HISS": 0.85, "HSE06, relaxed": 0.97}, "barrier_eV": {"r²SCAN": 1.94, "HSE06": 2.0, "DD-PBE0": 2.02, "HISS": 2.08, "HSE06, relaxed": 2.0}, "barrier's_range_across_methods": {"eV": 0.15, "percent_of_their_mean": 7}, "zero-point_change_eV": -0.02, "rates": {"100 °C": {"prefactor_THz": 15.0, "log10_of_the_rate_per_second": {"r²SCAN": -13.0, "HSE06": -13.9, "DD-PBE0": -14.0, "HISS": -14.9, "HSE06, relaxed": -13.8}, "range_in_decades": 2.0, "H's_rate_over_D's": 1.1}, "250 °C": {"prefactor_THz": 15.0, "log10_of_the_rate_per_second": {"r²SCAN": -5.5, "HSE06": -6.1, "DD-PBE0": -6.2, "HISS": -6.9, "HSE06, relaxed": -6.0}, "range_in_decades": 1.4, "H's_rate_over_D's": 1.1}, "400 °C": {"prefactor_THz": 16.0, "log10_of_the_rate_per_second": {"r²SCAN": -1.3, "HSE06": -1.8, "DD-PBE0": -1.9, "HISS": -2.4, "HSE06, relaxed": -1.8}, "range_in_decades": 1.1, "H's_rate_over_D's": 1.1}}}]}], "note_on_the_runs": "A run of rough relaxations has up to four, with the time of all and the steps of the longest.", "run_times": ["rough r²SCAN relaxations of a search, in our DFT code, 27 runs (174 atoms): 465 to 2,531 s each on 4 vCPUs (AMD EPYC, Intel Xeon).", "rough r²SCAN bands, with their saddles and descents, in our DFT code, 31 runs (174 atoms): 157 to 7,106 s each on 4 vCPUs (AMD EPYC, Intel Xeon).", "rough r²SCAN bands, with their saddles and descents, in our DFT code, 4 runs (174 atoms): 106 to 1,803 s each on 8 vCPUs (AMD EPYC, Intel Xeon).", "r²SCAN saddle search and single point, in our DFT code, 3 runs (174 atoms): 209 to 919 s each on 8 vCPUs (AMD EPYC, Intel Xeon).", "single points in HSE06, DD-PBE0, HISS, with the search for lower states, in our DFT code, 6 runs (174 atoms): 44 to 55 s each on one H100.", "HSE06 saddle search and single point, in our DFT code, 3 runs (174 atoms): 31 to 39 s each on one H100.", "r²SCAN relaxation and single point, in our DFT code, 3 runs (174 atoms): 286 to 1,115 s each on 8 vCPUs (Intel Xeon).", "HSE06 relaxation and single point, in our DFT code, 3 runs (174 atoms): 26 to 28 s each on one H100.", "the whole cell's rough r²SCAN force constants, by finite differences, in our DFT code, 4 runs (174 atoms): 199 to 250 s each on one H100."]}